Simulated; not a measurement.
{"material": "Pm-3m RuAl(100) on Cmce LaOS(201)", "family": "metals on semiconductors and insulators", "design": {"substrate": "LaOS", "film": "RuAl", "fit": 1}, "method": "One abrupt interface between two stoichiometric slabs in vacuum, at 0 K, with the film strained to the substrate. Indices are on the axes of each space group's standard setting. Each crystal was relaxed beforehand in r²SCAN+rVV10 in VASP. The learned potential PET-MAD ranked its faces and endings, and with D3 chose the arrangement, and but for magnetic metals and some other magnets set the film's thinning and inner displacements and each slab's far face, which DFT holds as they are. r²SCAN+rVV10 in our DFT code (PAW, 480 eV, dipole correction) relaxed up to 6 Å on each side of the interface, and the same atoms of each slab alone, for up to three pairs of endings. The values are those of the pair with the highest work of separation less the cost of its two cuts, which is the potential's less what the bare slabs gain in DFT. Band edges are those of the unstrained bulk crystals in HSE06, plus any spin–orbit shift from r²SCAN in VASP, lined up by the atoms' potentials in each slab's middle, and followed to the interface along any field there.", "check_against_measurements": {"summary": "The barriers were compared with published measurements on 249 pairs, whatever face was measured and with a pair's two barriers related by its measured gap, and were 0.45 eV off for electrons and 0.53 for holes (root mean square), with the largest misses on wide gaps. Their differences between two substrates under one metal beat predicting none, though for electrons only narrowly without the gaps of over 5 eV, but those between two metals on one substrate didn't: they were 0.44 eV off against 0.38, though 70% of those measured at 0.2 eV or more had the right sign. The works were compared with those of 62 pairs, mostly from liquid drops on ceramics or glass and then raised by 28% (the median by which the solid metals' calculated surface energies exceed their liquids' measured surface tensions), and were 0.76 J/m² too high on average, most of all on nitrides, SiC and diamond, and their differences were worse than predicting none (1.04 against 0.54 J/m²). The dipole is unchecked. Where two metals' barriers were calculated to differ by 0.65 eV or more, the measured difference was typically a third of that, so a ranking of metals is the calculation's, and may not hold in real contacts. The 25 electron barriers that were calculated at 0.6 eV or less, with 1.5 eV or more for holes, were 0.5 eV too low on average. About a fifth of the library was added after this comparison: most of its magnets, ordered alloys and semimetals, every crystal of over 24 atoms, and those with Pr, Nd or a noble gas. Eleven electron barriers with those metals, seven of them Cr's, were then 0.77 eV off, or 0.43 without Cr on BN, which was 2.2 eV too low. Three more were stopped unfinished.", "properties": {"electron barrier": {"bar": "missed, with an error in a change of substrate of 0.63 eV, against a bar of 0.40 and 1.31 for predicting no change", "least_change_taken_as_resolved": "0.65 eV"}, "hole barrier": {"bar": "missed, with an error in a change of substrate of 0.80 eV, against a bar of 0.40 and 1.71 for predicting no change", "least_change_taken_as_resolved": "0.8 eV"}}, "failed": {"a barrier's change between two metals on one substrate": "an error of 0.44 eV, against a bar of 0.40 and 0.38 for predicting no change", "work of separation": "an error in a change of 1.04 J/m², against a bar of 0.45 and 0.54 for predicting no change"}}, "known_limit": "Against measurements of liquid metals on crystals with a gap, this method's works of separation did worse than predicting no change. They are those of ideal, clean faces, and can be many times the measured ones, above all on diamond, SiC and nitrides. Our DFT code often warns that a k-mesh, which is shifted off Γ, lacks the crystal's symmetry. For 107 bulk crystals with that warning, the HSE06 gaps were within 0.1 eV of VASP's. Its effect on the slabs is untested.", "warnings": ["Nothing tests how far the two crystals would react in time, or whether this interface could be grown. Other faces, endings or oxygen contents can give very different values."], "caution": "Some of these results are doubtful; see the notes after them.", "substrate": {"formula": "LaOS", "space_group": "Cmce", "lattice_lengths_A": [13.189, 5.927, 5.923], "face": "(201)", "cells_in_the_ending": 1, "outer_planes_before_relaxing": "O, LaS at 0.4 Å, LaS at 1.8 Å, O₂ at 2.2 Å (the cut goes through a plane of O₂, and leaves it partly filled, with O)", "on_the_relaxed_bare_face": "each element's outermost atom lies at a depth of 0.0 Å for S, 0.1 Å for O and 0.4 Å for La", "hse06_gap_eV": 2.51, "r2scan_rvv10_gap_without_spin_orbit_coupling_eV": 1.82, "spin_orbit_coupling_included": true, "bare_ionisation_energy_eV": 4.65, "bare_electron_affinity_eV": 2.14}, "film": {"formula": "RuAl", "space_group": "Pm-3m", "lattice_lengths_A": [2.979, 2.979, 2.979], "face": "(100)", "cells_in_the_ending": 1, "outer_planes_before_relaxing": "Ru, Al at 1.5 Å, Ru at 3.0 Å", "on_the_relaxed_bare_face": "each element's outermost atom lies at a depth of 0.0 Å for Ru and 1.5 Å for Al", "note": "The lattice lengths are the unstrained crystal's, and the bare levels the strained film's.", "bare_work_function_eV": 4.64}, "fit": "6 cells of RuAl(100) on 1 of LaOS(201), with [001] along [010], in 52.5 Å² and 102 atoms; the film is strained by −0.5% and −0.8% in the plane and +0.8% along its normal", "values": {"electron_barrier_eV": 0.9, "hole_barrier_eV": 1.61, "work_of_separation_J_per_m2": 2.49, "shortest_distance_across_A": 2.06, "interface_dipole_eV": 1.6}, "standard_errors": {}, "definitions": {"electron_barrier_eV": "The substrate's conduction edge less the Fermi level.", "hole_barrier_eV": "The Fermi level less the substrate's valence edge.", "work_of_separation_J_per_m2": "The energy to part the interface into two relaxed slabs, with the film still strained.", "shortest_distance_across_A": "The shortest distance between an atom of the substrate and one of the film.", "interface_dipole_eV": "How far joining raises the film's levels against the substrate's, from where a common vacuum level puts them."}, "search": ["the learned potential PET-MAD, with D3's dispersion, relaxed 32 placings of 2 pairs of endings, and has a work of separation of 2.55 J/m² for this one", "LaOS ends, before relaxing and in one cell of its face, in O, LaS at 0.4 Å, LaS at 1.8 Å, O₂ at 2.2 Å (the cut goes through a plane of O₂, and leaves it partly filled, with O)", "RuAl ends, before relaxing and in one cell of its face, in Ru, Al at 1.5 Å, Ru at 3.0 Å"], "other_endings": ["in the same DFT with RuAl ending in Al, Ru at 1.5 Å, Al at 3.0 Å, which ranks 1.22 J/m² behind: electron barrier 0.41 eV, hole barrier 2.10 eV, dipole +0.65 eV and work of separation 1.34 J/m², with a bare work function of 3.20 eV for RuAl and Al–O nearest across (its joined cell's furthest atom, of S, moved 2.10 Å; less sure, for charge in r²SCAN's own bands, a rearranged joined cell, a rearranged bare slab and the start of a reaction or of mixing)"], "bonding": "shortest distance across 2.06 Å (Ru–O, the film's atom first); contacts within 1.17 times their covalent radii and 0.7 Å of both atoms' shortest: Ru–O 3.8 per nm² at 2.06–2.12 Å, Ru–S 11.4 per nm² at 2.30–2.39 Å, Ru–La 1.9 per nm² at 2.42 Å", "structure": {"cell_A": [[5.927, 0.0, 0.0], [-2.964, 8.864, 0.0], [0.0, 0.0, 44.8]], "symbols": "O La S S La O O La S S La O O La S S La O O La S S La O O La S S La O O La S S La O O La S S La O O La S S La O O La S S La O Al Ru Al Ru Al Ru Al Ru Al Ru Al Ru Al Ru Al Ru Al Ru Al Ru Al Ru Al Ru Al Ru Al Ru Al Ru Al Ru Al Ru Al Ru Al Ru Al Ru Al Ru Al Ru Al Ru Al Ru", "substrate_atoms": 54, "positions_from_the_learned_potential_A": [[1.78, 4.88, 6.72], [0.29, 3.35, 7.12], [4.67, 0.84, 6.62], [0.14, 0.54, 8.15], [2.88, 5.38, 8.51], [1.63, 3.46, 9.01], [4.57, 3.62, 8.74], [3.19, 1.59, 9.17], [0.79, 7.49, 9.39], [-0.76, 6.52, 10.46], [0.09, 3.4, 10.79], [1.58, 1.47, 11.02], [4.52, 1.61, 11.1], [2.97, 8.54, 11.37], [2.23, 5.52, 11.59], [3.7, 4.49, 12.7], [2.96, 1.43, 12.93], [-1.51, 8.43, 13.25], [1.45, 8.43, 13.25], [-0.0, 6.57, 13.56], [0.74, 3.5, 13.8], [-0.74, 2.51, 14.9], [2.96, 8.31, 15.14], [-1.45, 6.45, 15.45], [1.51, 6.45, 15.45], [2.96, 4.59, 15.77], [2.22, 1.52, 16.0], [3.7, 0.53, 17.1], [-0.0, 6.34, 17.34], [4.41, 4.47, 17.66], [1.45, 4.47, 17.66], [-0.0, 2.61, 17.97], [-2.22, 8.41, 18.21], [2.22, 7.42, 19.31], [2.96, 4.36, 19.54], [4.48, 2.49, 19.86], [1.51, 2.49, 19.86], [2.96, 0.63, 20.17], [-0.74, 6.43, 20.41], [0.74, 5.4, 21.51], [0.03, 2.4, 21.72], [4.43, 0.55, 22.12], [1.46, 0.54, 22.04], [2.93, 7.49, 22.3], [3.61, 4.3, 22.71], [2.09, 3.42, 23.91], [2.94, 0.43, 23.92], [1.41, 7.34, 24.22], [-1.49, 7.44, 24.11], [-0.1, 5.46, 24.51], [-0.74, 2.64, 25.92], [2.25, 1.27, 26.82], [2.91, 7.53, 25.99], [-0.89, 5.93, 26.55], [2.21, 1.3, 38.18], [-2.24, 8.68, 36.89], [2.21, 1.3, 35.34], [-2.24, 8.69, 33.88], [2.21, 1.3, 32.39], [-2.25, 8.69, 30.91], [2.24, 1.35, 29.49], [-2.2, 8.76, 28.02], [5.17, 1.3, 38.18], [0.73, 8.68, 36.89], [5.17, 1.3, 35.34], [0.73, 8.69, 33.88], [5.17, 1.31, 32.39], [0.74, 8.69, 30.9], [5.15, 1.36, 29.36], [0.68, 8.71, 27.96], [2.21, 4.26, 38.18], [0.73, 2.78, 36.89], [2.21, 4.25, 35.34], [0.73, 2.78, 33.88], [2.2, 4.25, 32.39], [0.73, 2.78, 30.88], [2.15, 4.22, 29.34], [0.71, 2.72, 27.75], [-0.76, 4.26, 38.18], [3.69, 2.78, 36.89], [-0.76, 4.25, 35.34], [3.69, 2.78, 33.88], [-0.75, 4.25, 32.4], [3.69, 2.8, 30.89], [-0.72, 4.23, 29.44], [3.73, 2.77, 27.76], [2.21, 7.21, 38.18], [0.73, 5.73, 36.89], [2.21, 7.21, 35.34], [0.73, 5.73, 33.88], [2.21, 7.21, 32.39], [0.73, 5.73, 30.9], [2.21, 7.16, 29.41], [0.62, 5.81, 27.91], [-0.76, 7.21, 38.18], [3.69, 5.73, 36.89], [-0.76, 7.21, 35.34], [3.69, 5.73, 33.88], [-0.76, 7.21, 32.38], [3.68, 5.72, 30.9], [-0.75, 7.23, 29.45], [3.74, 5.65, 28.03]], "relaxed_positions_A": [[1.78, 4.88, 6.72], [0.29, 3.35, 7.12], [4.67, 0.84, 6.62], [0.14, 0.54, 8.15], [2.88, 5.38, 8.51], [1.63, 3.46, 9.01], [4.57, 3.62, 8.74], [3.19, 1.59, 9.17], [0.79, 7.49, 9.39], [-0.76, 6.52, 10.46], [0.09, 3.4, 10.79], [1.58, 1.47, 11.02], [4.52, 1.61, 11.1], [2.97, 8.54, 11.37], [2.23, 5.52, 11.59], [3.7, 4.49, 12.7], [2.96, 1.43, 12.93], [-1.51, 8.43, 13.25], [1.45, 8.43, 13.25], [0.0, 6.57, 13.56], [0.74, 3.5, 13.8], [-0.74, 2.51, 14.9], [2.96, 8.31, 15.14], [-1.45, 6.45, 15.45], [1.51, 6.45, 15.45], [2.96, 4.59, 15.77], [2.22, 1.52, 16.0], [3.7, 0.53, 17.1], [0.0, 6.34, 17.34], [4.41, 4.47, 17.66], [1.45, 4.47, 17.66], [0.0, 2.61, 17.97], [-2.22, 8.41, 18.21], [2.22, 7.42, 19.31], [2.96, 4.36, 19.54], [4.48, 2.49, 19.86], [1.51, 2.49, 19.86], [2.96, 0.63, 20.17], [-0.74, 6.43, 20.41], [0.72, 5.41, 21.52], [0.03, 2.39, 21.74], [4.44, 0.55, 22.11], [1.47, 0.54, 22.04], [2.94, 7.48, 22.35], [3.62, 4.3, 22.72], [2.07, 3.42, 23.89], [2.96, 0.42, 23.94], [1.45, 7.36, 24.25], [-1.46, 7.45, 24.11], [-0.09, 5.48, 24.61], [-0.73, 2.5, 25.89], [2.25, 1.24, 26.84], [2.99, 7.6, 26.06], [-0.88, 5.94, 26.6], [2.21, 1.32, 38.2], [-2.23, 8.7, 36.92], [2.21, 1.32, 35.36], [-2.23, 8.7, 33.9], [2.22, 1.32, 32.42], [-2.25, 8.73, 30.91], [2.25, 1.38, 29.49], [-2.21, 8.73, 28.06], [5.18, 1.32, 38.2], [0.73, 8.7, 36.92], [5.18, 1.32, 35.36], [0.73, 8.7, 33.9], [5.17, 1.32, 32.42], [0.74, 8.72, 30.92], [5.14, 1.39, 29.38], [0.72, 8.71, 27.96], [2.21, 4.27, 38.2], [0.73, 2.79, 36.92], [2.21, 4.27, 35.36], [0.73, 2.79, 33.9], [2.21, 4.27, 32.41], [0.73, 2.78, 30.91], [2.14, 4.17, 29.38], [0.69, 2.73, 27.74], [-0.75, 4.27, 38.2], [3.7, 2.79, 36.92], [-0.75, 4.27, 35.36], [3.69, 2.79, 33.9], [-0.75, 4.27, 32.43], [3.7, 2.81, 30.91], [-0.72, 4.22, 29.43], [3.74, 2.8, 27.76], [2.21, 7.23, 38.2], [0.73, 5.75, 36.92], [2.21, 7.23, 35.36], [0.73, 5.75, 33.9], [2.22, 7.21, 32.41], [0.72, 5.73, 30.91], [2.2, 7.2, 29.49], [0.74, 5.81, 27.97], [-0.75, 7.23, 38.2], [3.7, 5.75, 36.92], [-0.75, 7.23, 35.36], [3.69, 5.75, 33.9], [-0.75, 7.23, 32.4], [3.7, 5.73, 30.9], [-0.73, 7.24, 29.47], [3.63, 5.67, 28.07]], "largest_force_eV_per_A": 0.07}, "notes_on_the_results": {"warnings": ["LaOS's bare levels, and so the dipole, are those of its partly filled plane, and may be far from a real surface's. So may the line-up, where the crystals hardly bond.", "The joined cell has rearranged, moving an atom of S in LaOS by 1.8 Å, and another search could end elsewhere.", "The crystals have begun to react or mix, and the values include that. These atoms have lost at least half of their shortest bonds to their own crystal, and are bonded to the other: 2 S of LaOS (from S to Ru).", "Alone, the slab of LaOS has rearranged, moving an atom of S by 1.2 Å. Its bare levels are that slab's, and the work is measured against it."]}, "run_times": ["structure search with the learned potential PET-MAD and D3 (102 atoms): 189 s on 16 vCPUs (AMD EPYC).", "r²SCAN+rVV10 potentials and edges of a bulk crystal in our DFT code (12 atoms): 8 s on 16 vCPUs (AMD EPYC).", "HSE06 band edges of a bulk crystal in our DFT code (12 atoms): 12 s on 16 vCPUs (AMD EPYC).", "r²SCAN+rVV10 relaxation of a slab in our DFT code, 5 runs (48 to 102 atoms): 38 to 505 s each on 16 vCPUs (AMD EPYC).", "r²SCAN+rVV10 single point of a slab in our DFT code, 5 runs (48 to 102 atoms): 53 to 431 s each on 16 vCPUs (AMD EPYC, Intel Xeon)."]}